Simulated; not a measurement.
{"series": "Reactions at a model of a non-bridging oxygen, which is an Si–O radical (silica, as Si(O)(OSiH3)3): abstraction", "what_changes": "the molecule", "about": "These values are gathered from the members' own records, and the series may have further members that aren't given here. A pair of members is compared in the methods that have both. The methods disagree on it if two put it in opposite orders, each by more than any stated margin, and it's otherwise too close to tell if one is within that margin. Signs are counted likewise. A percentage is null where the mean size is within the margin. Agreement between methods doesn't show that they're right.", "quantities": [{"quantity": "the reaction's enthalpy at 298 K, in kJ/mol", "methods_and_checks": ["Single points in def2-TZVPD in PySCF, on ωB97X-D3(BJ) structures (or in a few cases ωB97X-V's) that the learned potential OrbMol-v2 proposed, with harmonic thermal terms. Each is one reaction of free molecules in the gas, which was listed by rule, and the pair may react faster in another way. Against measurements on small molecules, ωB97M-V missed three of our five marks. Its reaction enthalpies are off by 7 kJ/mol on average (8%) in 27 cases with no transition metal, which passed, and by 20 (24%) in 14 with one, which missed. Its 16 rates of abstraction are off threefold on average, which passed. Its 12 other rates are off twentyfold, and their changes between like cases by 106%, which missed. The worst are its only two of transition metals: Ti(NMe2)4 with NH3 is ten million times too slow, for no known reason, and Fe(CO)4 with H2, which changes spin, 20,000 times too fast. Its 20 activation energies are off by 7 kJ/mol (42%), which missed. In that order CCSD(T), which lacks that Ti case, is off by 6%, 16%, elevenfold, eightfold and 21%. Four more cases have no calculated rate. Nearly all the rates are of silanes and germanes, and none is of Mo, W, Ru, Rh or Ir, nor of an exchange between centres, a silylation, an addition to an oxo or a transfer of O. The second reactant is a small molecule that stands for one site of a surface, and its other groups only cap the bonds that would go on into the solid. It's free in the gas, so it lacks the solid's stiffness, crowding and neighbouring sites, and a cap that bends round and binds can set a value or a trend. Each molecule is taken as a monomer, though some dimerise, as many of Al's do. No site's model was checked against a measurement on a surface. So a small difference between two sites may be chance."], "members": [{"member": "Al(CH3)3 + Si(O)(OSiH3)3 → Al(CH2)(CH3)2 + Si(OH)(OSiH3)3", "note": "The pair has a bound form at -276 kJ/mol in ωB97M-V, far under both the free reactants and the products. Unless only a cap holds that, the molecule may stay on the site instead, or react in another way. Its own record has other doubts.", "ωB97M-V": -97.0, "PW6B95-D3(BJ)": -91.3, "PBE0-D3(BJ)": -94.9, "r²SCAN-D4": -96.7}, {"member": "Al(CH3CH(CH3)O)(CH3)2 + Si(O)(OSiH3)3 → Al(CH3C(CH3)O)(CH3)2 + Si(OH)(OSiH3)3", "note": "The pair has a bound form at -280 kJ/mol in ωB97M-V, far under both the free reactants and the products. Unless only a cap holds that, the molecule may stay on the site instead, or react in another way. Its own record has other doubts.", "ωB97M-V": -121.9, "PW6B95-D3(BJ)": -124.5, "PBE0-D3(BJ)": -127.1, "r²SCAN-D4": -127.8}, {"member": "Al(CH3CH(CH3)O)(CH3)2 + Si(O)(OSiH3)3 → Al(CH3CH(CH2)O)(CH3)2 + Si(OH)(OSiH3)3", "note": "The pair has a bound form at -279 kJ/mol in ωB97M-V, far under both the free reactants and the products. Unless only a cap holds that, the molecule may stay on the site instead, or react in another way. Its own record has other doubts.", "ωB97M-V": -78.8, "PW6B95-D3(BJ)": -75.0, "PBE0-D3(BJ)": -79.7, "r²SCAN-D4": -82.2}, {"member": "Al(CH3CH(CH3)O)(CH3)2 + Si(O)(OSiH3)3 → Al(CH3CH(CH3)O)(CH2)(CH3) + Si(OH)(OSiH3)3", "note": "The pair has a bound form at -280 kJ/mol in ωB97M-V, far under both the free reactants and the products. Unless only a cap holds that, the molecule may stay on the site instead, or react in another way. Its own record has other doubts.", "ωB97M-V": -93.1, "PW6B95-D3(BJ)": -87.7, "PBE0-D3(BJ)": -91.3, "r²SCAN-D4": -93.4}, {"member": "CH3C(O)OH + Si(O)(OSiH3)3 → CH2C(O)OH + Si(OH)(OSiH3)3", "note": "Its own record has doubts.", "ωB97M-V": -96.0, "PW6B95-D3(BJ)": -92.4, "PBE0-D3(BJ)": -96.2, "r²SCAN-D4": -100.1}, {"member": "CH3CH2OH + Si(O)(OSiH3)3 → CH2CH2OH + Si(OH)(OSiH3)3", "note": "Its own record has doubts.", "ωB97M-V": -82.5, "PW6B95-D3(BJ)": -77.9, "PBE0-D3(BJ)": -83.5, "r²SCAN-D4": -86.5}, {"member": "CH3CH2OH + Si(O)(OSiH3)3 → CH3CHOH + Si(OH)(OSiH3)3", "ωB97M-V": -115.4, "PW6B95-D3(BJ)": -114.1, "PBE0-D3(BJ)": -117.5, "r²SCAN-D4": -118.9}, {"member": "CH3CH2SH + Si(O)(OSiH3)3 → CH2CH2SH + Si(OH)(OSiH3)3", "note": "Its own record has doubts.", "ωB97M-V": -86.9, "PW6B95-D3(BJ)": -84.1, "PBE0-D3(BJ)": -88.2, "r²SCAN-D4": -91.9}, {"member": "CH3CH2SH + Si(O)(OSiH3)3 → CH3CHSH + Si(OH)(OSiH3)3", "note": "Its own record has doubts.", "ωB97M-V": -117.2, "PW6B95-D3(BJ)": -117.8, "PBE0-D3(BJ)": -119.8, "r²SCAN-D4": -122.7}, {"member": "HN(CH3)2 + Si(O)(OSiH3)3 → CH3NHCH2 + Si(OH)(OSiH3)3", "ωB97M-V": -125.1, "PW6B95-D3(BJ)": -123.6, "PBE0-D3(BJ)": -124.9, "r²SCAN-D4": -124.8}, {"member": "Hf(CH3)2Cp2 + Si(O)(OSiH3)3 → Hf(CH2)(CH3)Cp2 + Si(OH)(OSiH3)3 (Cp is cyclopentadienyl, C5H5)", "note": "Its own record has doubts.", "ωB97M-V": -101.7, "PW6B95-D3(BJ)": -97.9, "PBE0-D3(BJ)": -100.9, "r²SCAN-D4": -101.4}, {"member": "Ru(C2H5)Cp(CO)2 + Si(O)(OSiH3)3 → Ru(C2H4)Cp(CO)2 + Si(OH)(OSiH3)3 (Cp is cyclopentadienyl, C5H5)", "ωB97M-V": -124.7, "PW6B95-D3(BJ)": -128.5, "PBE0-D3(BJ)": -126.4, "r²SCAN-D4": -131.3}, {"member": "Ru(C2H5)Cp(CO)2 + Si(O)(OSiH3)3 → Ru(CH3CH)Cp(CO)2 + Si(OH)(OSiH3)3 (Cp is cyclopentadienyl, C5H5)", "note": "Its own record has doubts.", "ωB97M-V": -103.6, "PW6B95-D3(BJ)": -101.0, "PBE0-D3(BJ)": -105.8, "r²SCAN-D4": -108.3}, {"member": "Ru(C6H6)(chd) + Si(O)(OSiH3)3 → Ru(cyclo[CH2CHCHCHCHCH])(C6H6) + Si(OH)(OSiH3)3 (chd is 1,3-cyclohexadiene, C6H8) (C6H6 is benzene, C6H6)", "ωB97M-V": -154.6, "PW6B95-D3(BJ)": -153.7, "PBE0-D3(BJ)": -146.5, "r²SCAN-D4": -146.8}, {"member": "Ru(cyclo[CHCHCHCHN])(EtCp) + Si(O)(OSiH3)3 → Ru(cyclo[C(CH2CH2)CHCHCHCH])(cyclo[CHCHCHCHN]) + Si(OH)(OSiH3)3 (EtCp is ethylcyclopentadienyl, C7H9)", "note": "Its own record has doubts.", "ωB97M-V": -83.4, "PW6B95-D3(BJ)": -78.9, "PBE0-D3(BJ)": -84.4, "r²SCAN-D4": -87.6}, {"member": "Ru(cyclo[CHCHCHCHN])(EtCp) + Si(O)(OSiH3)3 → Ru(cyclo[C(CHCH3)CHCHCHCH])(cyclo[CHCHCHCHN]) + Si(OH)(OSiH3)3 (EtCp is ethylcyclopentadienyl, C7H9)", "ωB97M-V": -125.8, "PW6B95-D3(BJ)": -128.8, "PBE0-D3(BJ)": -130.8, "r²SCAN-D4": -137.5}, {"member": "Si(CH3)2(N(CH3)2)2 + Si(O)(OSiH3)3 → Si(CH2)(CH3)(N(CH3)2)2 + Si(OH)(OSiH3)3", "note": "Its own record has doubts.", "ωB97M-V": -85.0, "PW6B95-D3(BJ)": -81.6, "PBE0-D3(BJ)": -85.4, "r²SCAN-D4": -89.0}, {"member": "Si(CH3)2(N(CH3)2)2 + Si(O)(OSiH3)3 → Si(CH3)2(N(CH3)2)(N(CH2)(CH3)) + Si(OH)(OSiH3)3", "ωB97M-V": -130.3, "PW6B95-D3(BJ)": -127.5, "PBE0-D3(BJ)": -128.3, "r²SCAN-D4": -129.4}, {"member": "Si(CH3)3(N(CH3)2) + Si(O)(OSiH3)3 → Si(CH2)(CH3)2(N(CH3)2) + Si(OH)(OSiH3)3", "note": "Its own record has doubts.", "ωB97M-V": -83.9, "PW6B95-D3(BJ)": -80.3, "PBE0-D3(BJ)": -84.0, "r²SCAN-D4": -87.4}, {"member": "Si(CH3)3(N(CH3)2) + Si(O)(OSiH3)3 → Si(CH3)3(N(CH2)(CH3)) + Si(OH)(OSiH3)3", "ωB97M-V": -130.4, "PW6B95-D3(BJ)": -128.7, "PBE0-D3(BJ)": -129.4, "r²SCAN-D4": -130.1}, {"member": "Si(CH3)3(NHSi(CH3)3) + Si(O)(OSiH3)3 → Si(CH2)(CH3)2(NHSi(CH3)3) + Si(OH)(OSiH3)3", "note": "Its own record has doubts.", "ωB97M-V": -84.3, "PW6B95-D3(BJ)": -79.4, "PBE0-D3(BJ)": -84.0, "r²SCAN-D4": -86.4}, {"member": "Si(CH3)3(OCH3) + Si(O)(OSiH3)3 → Si(CH2)(CH3)2(OCH3) + Si(OH)(OSiH3)3", "note": "Its own record has doubts.", "ωB97M-V": -83.5, "PW6B95-D3(BJ)": -78.8, "PBE0-D3(BJ)": -83.0, "r²SCAN-D4": -85.4}, {"member": "Si(CH3)3(OCH3) + Si(O)(OSiH3)3 → Si(CH3)3(OCH2) + Si(OH)(OSiH3)3", "ωB97M-V": -109.7, "PW6B95-D3(BJ)": -106.2, "PBE0-D3(BJ)": -109.7, "r²SCAN-D4": -110.8}, {"member": "Si(OCH3)3(CH2CH2CH3) + Si(O)(OSiH3)3 → Si(OCH2)(OCH3)2(CH2CH2CH3) + Si(OH)(OSiH3)3", "ωB97M-V": -107.9, "PW6B95-D3(BJ)": -103.8, "PBE0-D3(BJ)": -108.2, "r²SCAN-D4": -109.5}, {"member": "Si(OCH3)3(CH2CH2CH3) + Si(O)(OSiH3)3 → Si(OCH3)3(CH2CH2CH2) + Si(OH)(OSiH3)3", "note": "Its own record has doubts.", "ωB97M-V": -85.8, "PW6B95-D3(BJ)": -80.8, "PBE0-D3(BJ)": -86.3, "r²SCAN-D4": -89.6}, {"member": "Si(OCH3)3(CH2CH2CH3) + Si(O)(OSiH3)3 → Si(OCH3)3(CH2CHCH3) + Si(OH)(OSiH3)3", "note": "Its own record has doubts.", "ωB97M-V": -108.5, "PW6B95-D3(BJ)": -106.6, "PBE0-D3(BJ)": -111.4, "r²SCAN-D4": -114.9}, {"member": "Si(OCH3)3(CH2CH2CH3) + Si(O)(OSiH3)3 → Si(OCH3)3(CHCH2CH3) + Si(OH)(OSiH3)3", "note": "Its own record has doubts.", "ωB97M-V": -101.3, "PW6B95-D3(BJ)": -98.0, "PBE0-D3(BJ)": -102.8, "r²SCAN-D4": -105.5}, {"member": "SiCl(CH3)3 + Si(O)(OSiH3)3 → SiCl(CH2)(CH3)2 + Si(OH)(OSiH3)3", "note": "Its own record has doubts.", "ωB97M-V": -81.3, "PW6B95-D3(BJ)": -76.8, "PBE0-D3(BJ)": -80.6, "r²SCAN-D4": -83.0}, {"member": "SiCl3(CH2CH2CH3) + Si(O)(OSiH3)3 → SiCl3(CH2CH2CH2) + Si(OH)(OSiH3)3", "note": "Its own record has doubts.", "ωB97M-V": -83.0, "PW6B95-D3(BJ)": -78.3, "PBE0-D3(BJ)": -83.7, "r²SCAN-D4": -86.9}, {"member": "SiCl3(CH2CH2CH3) + Si(O)(OSiH3)3 → SiCl3(CH2CHCH3) + Si(OH)(OSiH3)3", "note": "Its own record has doubts.", "ωB97M-V": -104.1, "PW6B95-D3(BJ)": -103.5, "PBE0-D3(BJ)": -107.4, "r²SCAN-D4": -110.5}, {"member": "SiCl3(CH2CH2CH3) + Si(O)(OSiH3)3 → SiCl3(CHCH2CH3) + Si(OH)(OSiH3)3", "note": "Its own record has doubts.", "ωB97M-V": -97.6, "PW6B95-D3(BJ)": -96.0, "PBE0-D3(BJ)": -98.9, "r²SCAN-D4": -101.9}], "agreement": {"margin": 4.0, "all methods": {"on_each_member's_sign": {"agree": 31, "disagree": 0}, "on_each_pair's_order": {"agree": 375, "disagree": 2, "too_close_to_tell": 88}}, "PW6B95-D3(BJ) against ωB97M-V": {"on_each_member's_sign": {"agree": 31, "disagree": 0}, "on_each_pair's_order": {"agree": 382, "disagree": 0, "too_close_to_tell": 83}, "mean_difference": 2.61, "mean_absolute_difference_as_percent_of_the_mean_size": 3.2, "mean_absolute_difference_in_changes_between_members_as_percent_of_their_mean_size": 12.3}, "PBE0-D3(BJ) against ωB97M-V": {"on_each_member's_sign": {"agree": 31, "disagree": 0}, "on_each_pair's_order": {"agree": 382, "disagree": 0, "too_close_to_tell": 83}, "mean_difference": -0.539, "mean_absolute_difference_as_percent_of_the_mean_size": 1.6, "mean_absolute_difference_in_changes_between_members_as_percent_of_their_mean_size": 11.4}, "r²SCAN-D4 against ωB97M-V": {"on_each_member's_sign": {"agree": 31, "disagree": 0}, "on_each_pair's_order": {"agree": 380, "disagree": 2, "too_close_to_tell": 83}, "mean_difference": -3.03, "mean_absolute_difference_as_percent_of_the_mean_size": 3.6, "mean_absolute_difference_in_changes_between_members_as_percent_of_their_mean_size": 16.4}}}, {"quantity": "the enthalpy of the fastest path's highest saddle over the free reactants at 298 K, in kJ/mol", "methods_and_checks": ["Single points in def2-TZVPD in PySCF, on ωB97X-D3(BJ) structures (or in a few cases ωB97X-V's) that the learned potential OrbMol-v2 proposed, with harmonic thermal terms. Each is one reaction of free molecules in the gas, which was listed by rule, and the pair may react faster in another way. Against measurements on small molecules, ωB97M-V missed three of our five marks. Its reaction enthalpies are off by 7 kJ/mol on average (8%) in 27 cases with no transition metal, which passed, and by 20 (24%) in 14 with one, which missed. Its 16 rates of abstraction are off threefold on average, which passed. Its 12 other rates are off twentyfold, and their changes between like cases by 106%, which missed. The worst are its only two of transition metals: Ti(NMe2)4 with NH3 is ten million times too slow, for no known reason, and Fe(CO)4 with H2, which changes spin, 20,000 times too fast. Its 20 activation energies are off by 7 kJ/mol (42%), which missed. In that order CCSD(T), which lacks that Ti case, is off by 6%, 16%, elevenfold, eightfold and 21%. Four more cases have no calculated rate. Nearly all the rates are of silanes and germanes, and none is of Mo, W, Ru, Rh or Ir, nor of an exchange between centres, a silylation, an addition to an oxo or a transfer of O. The second reactant is a small molecule that stands for one site of a surface, and its other groups only cap the bonds that would go on into the solid. It's free in the gas, so it lacks the solid's stiffness, crowding and neighbouring sites, and a cap that bends round and binds can set a value or a trend. Each molecule is taken as a monomer, though some dimerise, as many of Al's do. No site's model was checked against a measurement on a surface. So a small difference between two sites may be chance."], "members": [{"member": "Al(CH3)3 + Si(O)(OSiH3)3 → Al(CH2)(CH3)2 + Si(OH)(OSiH3)3", "note": "Its path has no saddle, so no barrier was found beyond the reaction's own enthalpy. Its own record has doubts."}, {"member": "Al(CH3CH(CH3)O)(CH3)2 + Si(O)(OSiH3)3 → Al(CH3C(CH3)O)(CH3)2 + Si(OH)(OSiH3)3", "note": "Its path has no saddle, so no barrier was found beyond the reaction's own enthalpy. Its own record has doubts."}, {"member": "Al(CH3CH(CH3)O)(CH3)2 + Si(O)(OSiH3)3 → Al(CH3CH(CH2)O)(CH3)2 + Si(OH)(OSiH3)3", "note": "Its own record has doubts.", "ωB97M-V": -118.2, "PW6B95-D3(BJ)": -137.0, "PBE0-D3(BJ)": -139.9, "r²SCAN-D4": -160.1}, {"member": "Al(CH3CH(CH3)O)(CH3)2 + Si(O)(OSiH3)3 → Al(CH3CH(CH3)O)(CH2)(CH3) + Si(OH)(OSiH3)3", "note": "Its path has no saddle, so no barrier was found beyond the reaction's own enthalpy. Its own record has doubts."}, {"member": "CH3C(O)OH + Si(O)(OSiH3)3 → CH2C(O)OH + Si(OH)(OSiH3)3", "note": "Its own record has doubts.", "ωB97M-V": -14.8, "PW6B95-D3(BJ)": -22.9, "PBE0-D3(BJ)": -25.1, "r²SCAN-D4": -35.8}, {"member": "CH3CH2OH + Si(O)(OSiH3)3 → CH2CH2OH + Si(OH)(OSiH3)3", "note": "Its own record has doubts.", "ωB97M-V": -24.1, "PW6B95-D3(BJ)": -32.1, "PBE0-D3(BJ)": -33.3, "r²SCAN-D4": -44.0}, {"member": "CH3CH2OH + Si(O)(OSiH3)3 → CH3CHOH + Si(OH)(OSiH3)3", "note": "Its path has no saddle, so no barrier was found beyond the reaction's own enthalpy."}, {"member": "CH3CH2SH + Si(O)(OSiH3)3 → CH2CH2SH + Si(OH)(OSiH3)3", "note": "Its own record has doubts.", "ωB97M-V": -16.8, "PW6B95-D3(BJ)": -26.2, "PBE0-D3(BJ)": -29.2, "r²SCAN-D4": -36.8}, {"member": "HN(CH3)2 + Si(O)(OSiH3)3 → CH3NHCH2 + Si(OH)(OSiH3)3", "note": "Its path has no saddle, so no barrier was found beyond the reaction's own enthalpy."}, {"member": "Hf(CH3)2Cp2 + Si(O)(OSiH3)3 → Hf(CH2)(CH3)Cp2 + Si(OH)(OSiH3)3 (Cp is cyclopentadienyl, C5H5)", "note": "Its path has no saddle, so no barrier was found beyond the reaction's own enthalpy. Its own record has doubts."}, {"member": "Ru(C2H5)Cp(CO)2 + Si(O)(OSiH3)3 → Ru(C2H4)Cp(CO)2 + Si(OH)(OSiH3)3 (Cp is cyclopentadienyl, C5H5)", "note": "Its path has no saddle, so no barrier was found beyond the reaction's own enthalpy."}, {"member": "Ru(C2H5)Cp(CO)2 + Si(O)(OSiH3)3 → Ru(CH3CH)Cp(CO)2 + Si(OH)(OSiH3)3 (Cp is cyclopentadienyl, C5H5)", "note": "Its path has no saddle, so no barrier was found beyond the reaction's own enthalpy. Its own record has doubts."}, {"member": "Ru(C6H6)(chd) + Si(O)(OSiH3)3 → Ru(cyclo[CH2CHCHCHCHCH])(C6H6) + Si(OH)(OSiH3)3 (chd is 1,3-cyclohexadiene, C6H8) (C6H6 is benzene, C6H6)", "note": "Its path has no saddle, so no barrier was found beyond the reaction's own enthalpy."}, {"member": "Ru(cyclo[CHCHCHCHN])(EtCp) + Si(O)(OSiH3)3 → Ru(cyclo[C(CHCH3)CHCHCHCH])(cyclo[CHCHCHCHN]) + Si(OH)(OSiH3)3 (EtCp is ethylcyclopentadienyl, C7H9)", "note": "Its path has no saddle, so no barrier was found beyond the reaction's own enthalpy."}, {"member": "Si(CH3)2(N(CH3)2)2 + Si(O)(OSiH3)3 → Si(CH2)(CH3)(N(CH3)2)2 + Si(OH)(OSiH3)3", "note": "Its own record has doubts.", "ωB97M-V": -25.4, "PW6B95-D3(BJ)": -40.5, "PBE0-D3(BJ)": -41.2, "r²SCAN-D4": -59.8}, {"member": "Si(CH3)2(N(CH3)2)2 + Si(O)(OSiH3)3 → Si(CH3)2(N(CH3)2)(N(CH2)(CH3)) + Si(OH)(OSiH3)3", "note": "Its path has no saddle, so no barrier was found beyond the reaction's own enthalpy."}, {"member": "Si(CH3)3(N(CH3)2) + Si(O)(OSiH3)3 → Si(CH2)(CH3)2(N(CH3)2) + Si(OH)(OSiH3)3", "note": "Its own record has doubts.", "ωB97M-V": -27.9, "PW6B95-D3(BJ)": -37.7, "PBE0-D3(BJ)": -38.7, "r²SCAN-D4": -48.3}, {"member": "Si(CH3)3(N(CH3)2) + Si(O)(OSiH3)3 → Si(CH3)3(N(CH2)(CH3)) + Si(OH)(OSiH3)3", "note": "Its path has no saddle, so no barrier was found beyond the reaction's own enthalpy."}, {"member": "Si(CH3)3(NHSi(CH3)3) + Si(O)(OSiH3)3 → Si(CH2)(CH3)2(NHSi(CH3)3) + Si(OH)(OSiH3)3", "note": "Its own record has doubts.", "ωB97M-V": -26.3, "PW6B95-D3(BJ)": -36.2, "PBE0-D3(BJ)": -39.5, "r²SCAN-D4": -44.8}, {"member": "Si(CH3)3(OCH3) + Si(O)(OSiH3)3 → Si(CH2)(CH3)2(OCH3) + Si(OH)(OSiH3)3", "note": "Its own record has doubts.", "ωB97M-V": -25.3, "PW6B95-D3(BJ)": -35.8, "PBE0-D3(BJ)": -34.8, "r²SCAN-D4": -43.1}, {"member": "Si(CH3)3(OCH3) + Si(O)(OSiH3)3 → Si(CH3)3(OCH2) + Si(OH)(OSiH3)3", "note": "Its path has no saddle, so no barrier was found beyond the reaction's own enthalpy."}, {"member": "Si(OCH3)3(CH2CH2CH3) + Si(O)(OSiH3)3 → Si(OCH2)(OCH3)2(CH2CH2CH3) + Si(OH)(OSiH3)3", "note": "Its path has no saddle, so no barrier was found beyond the reaction's own enthalpy."}, {"member": "Si(OCH3)3(CH2CH2CH3) + Si(O)(OSiH3)3 → Si(OCH3)3(CH2CH2CH2) + Si(OH)(OSiH3)3", "note": "Its own record has doubts.", "ωB97M-V": -29.4, "PW6B95-D3(BJ)": -37.7, "PBE0-D3(BJ)": -38.9, "r²SCAN-D4": -46.5}, {"member": "SiCl(CH3)3 + Si(O)(OSiH3)3 → SiCl(CH2)(CH3)2 + Si(OH)(OSiH3)3", "note": "Its own record has doubts.", "ωB97M-V": -16.3, "PW6B95-D3(BJ)": -28.8, "PBE0-D3(BJ)": -30.2, "r²SCAN-D4": -36.0}, {"member": "SiCl3(CH2CH2CH3) + Si(O)(OSiH3)3 → SiCl3(CH2CH2CH2) + Si(OH)(OSiH3)3", "note": "Its own record has doubts.", "ωB97M-V": -22.0, "PW6B95-D3(BJ)": -34.0, "PBE0-D3(BJ)": -33.1, "r²SCAN-D4": -38.6}, {"member": "SiCl3(CH2CH2CH3) + Si(O)(OSiH3)3 → SiCl3(CH2CHCH3) + Si(OH)(OSiH3)3", "note": "Its own record has doubts.", "ωB97M-V": -21.8, "PW6B95-D3(BJ)": -30.6, "PBE0-D3(BJ)": -32.6, "r²SCAN-D4": -38.3}, {"member": "SiCl3(CH2CH2CH3) + Si(O)(OSiH3)3 → SiCl3(CHCH2CH3) + Si(OH)(OSiH3)3", "note": "Its own record has doubts.", "ωB97M-V": -22.4, "PW6B95-D3(BJ)": -35.1, "PBE0-D3(BJ)": -36.0, "r²SCAN-D4": -42.3}], "agreement": {"margin": 4.0, "all methods": {"on_each_member's_sign": {"agree": 13, "disagree": 0}, "on_each_pair's_order": {"agree": 35, "disagree": 0, "too_close_to_tell": 43}}, "PW6B95-D3(BJ) against ωB97M-V": {"on_each_member's_sign": {"agree": 13, "disagree": 0}, "on_each_pair's_order": {"agree": 41, "disagree": 0, "too_close_to_tell": 37}, "mean_difference": -11.1, "mean_absolute_difference_as_percent_of_the_mean_size": 36.8, "mean_absolute_difference_in_changes_between_members_as_percent_of_their_mean_size": 17.8}, "PBE0-D3(BJ) against ωB97M-V": {"on_each_member's_sign": {"agree": 13, "disagree": 0}, "on_each_pair's_order": {"agree": 42, "disagree": 0, "too_close_to_tell": 36}, "mean_difference": -12.4, "mean_absolute_difference_as_percent_of_the_mean_size": 41.4, "mean_absolute_difference_in_changes_between_members_as_percent_of_their_mean_size": 18.6}, "r²SCAN-D4 against ωB97M-V": {"on_each_member's_sign": {"agree": 13, "disagree": 0}, "on_each_pair's_order": {"agree": 41, "disagree": 0, "too_close_to_tell": 37}, "mean_difference": -21.8, "mean_absolute_difference_as_percent_of_the_mean_size": 72.6, "mean_absolute_difference_in_changes_between_members_as_percent_of_their_mean_size": 35.6}}}]}